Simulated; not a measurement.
{"formula": "Y3Rh9In3Si2", "space_group": "P-62m", "property": "orbital make-up of the electronic states", "method": {"name": "r²SCAN, with Löwdin's projections of the states", "program": "our DFT code", "known_error": "In our tests on 61 crystals, our DFT code and VASP agreed within 0.05 eV on a centre and 1 point on a share nine times in ten, but another choice of orbitals often changes a share by 10 to 60% of itself, and typically moves a centre by 0.1 eV, or by 0.3 for an early metal's d and 0.7 for a metal's p."}, "notes": ["Our DFT code projects the states on free atoms' orbitals, made orthogonal by Löwdin's method, and our own script averages over energy, so counts and shares are approximate.", "A shell's centre is the mean energy of the middle 80% of its filled states, over all its element's atoms, and its marks are the means around their 10% and 90% points. Its count includes its share of the bonds, so a formally empty shell has one too.", "Energies are from the Fermi level, and states are counted down to −12 eV, or −17 for Y 4d, In 5s, In 5p and Si 3p. A shell may have gaps between its marks, so its centre is a mean and needn't be a level. Weight in a distant band can pull a mark far out, and the centre too.", "Densities of states are of both spins, and are converged to about 5%, except beside narrow peaks and in dips. Those at the Fermi level are averaged over about 0.1 eV, so beside a steep edge they take in its tail.", "The rest of the states lies in shells that aren't named, such as most elements' outer s, or in no orbital, as between the atoms. Most metals' empty p shells aren't projected on, so their neighbours' counts and shares take in part of that weight.", "The d shell of Y is wide enough to take in part of the neighbours' states, so its weight in the filled states and at the Fermi level can be too high.", "These states are calculated without spin–orbit coupling, which would split In 5p."], "values": {"filled_shells": {"Y 4d": {"electrons_per_atom": 1.9, "centre_eV": -2.63, "lower_mark_eV": -5.9, "upper_mark_eV": -0.7}, "Rh 4d": {"electrons_per_atom": 8.4, "centre_eV": -2.37, "lower_mark_eV": -4.3, "upper_mark_eV": -0.9}, "In 5s": {"electrons_per_atom": 1.1, "centre_eV": -6.35, "lower_mark_eV": -7.7, "upper_mark_eV": -3.3}, "In 5p": {"electrons_per_atom": 2.1, "centre_eV": -2.99, "lower_mark_eV": -5.7, "upper_mark_eV": -0.6}, "Si 3p": {"electrons_per_atom": 2.6, "centre_eV": -4.24, "lower_mark_eV": -5.8, "upper_mark_eV": -1.3}}, "states_at_the_fermi_level_per_eV_per_atom": 0.45, "mean_states_per_eV_per_atom_in_ranges_from_the_fermi_level": {"−1.5 to 0 eV": 0.94, "−0.3 to 0 eV": 0.54, "0 to 0.3 eV": 0.36, "0 to 1.5 eV": 0.38}, "shares_at_the_fermi_level_percent": {"Rh 4d": 54, "In 5p": 15, "Y 4d": 12, "Si 3p": 5, "In 5s": 1, "the rest": 13}, "states_at_the_fermi_level_per_eV_per_atom_of_its_element": {"Y 4d": 0.3, "Rh 4d": 0.45, "In 5s": 0.03, "In 5p": 0.39, "Si 3p": 0.2}}, "structure": {"cell": {"a": 9.805, "c": 3.449}, "sites": [["Y", "3f", 0.3976, 0, 0], ["Rh", "3g", 0.167, 0, 0.5], ["Rh", "6k", 0.1849, 0.7009, 0.5], ["In", "3f", 0.7599, 0, 0], ["Si", "2c", "1/3", "2/3", 0]], "relaxed_in": "r²SCAN", "starting_structure": "a guess, made by putting other elements into another crystal's structure, and relaxing or resizing it with learned potentials"}, "ground_state": {"method": "r²SCAN", "program": "our DFT code", "energy_above_hull_meV_per_atom": 0, "magnetic_order": "none"}, "notes_on_the_results": {"notes": ["Within 1.5 eV of the Fermi level the density of states, per eV and atom and averaged over about 0.1 eV, is highest (1.76) at −1.00 eV. Within 1.5 eV of the Fermi level it is lowest (0.14) at +0.55 eV."]}, "run_times": {"this_property": ["Our DFT code, r²SCAN single point with density of states (17 atoms, 250 k-points, 1,216-point k-mesh for the density of states): 70 s on 16 vCPUs (AMD EPYC)."]}}